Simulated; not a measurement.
{"series": "Wet etching by OH⁻, with 1 further water molecule: MH–H with two M′H₃ groups", "what_changes": "the elements M and M′", "about": "These values are gathered from the members' own records, and the series may have further members that aren't given here. A pair of members is compared in the methods that have both. The methods disagree on it if two put it in opposite orders, each by more than any stated margin, and it's otherwise too close to tell if one is within that margin. Signs are counted likewise. A percentage is null where the mean size is within the margin. Agreement between methods doesn't show that they're right.", "quantities": [{"quantity": "the free-energy barrier at 25 °C, in kJ/mol, as the largest rise from the separate reactants, their complex or an intermediate", "methods_and_checks": ["Each cluster is a free molecule, whose name gives the bond that breaks after a dash, or as atoms 1 and 2 of its SMILES, and one step's rate isn't a film's etch rate. The functionals' values are def2-TZVPD single points by PySCF 2.15.1, in SMD water unless another continuum is named, on B3LYP-D4's structures, which a learned potential proposed, and with B3LYP-D4's vibrations. Any CCSD(T) is Psi4 1.11's DLPNO, with MP2's correction to the basis limit and ωB97M-V's solvation. The separate reactants are the cluster alone, and the etchant with its waters, each at 1 mol/L but for water, which is pure. Every method's barrier is along the path whose top is the lowest found by ωB97M-V, though it may start from a minimum beside that path, and every method's highest free energy is on that same path, which needn't be the lowest by the other methods. These calculations missed their check against measurements. ωB97M-V's barriers are 13 kJ/mol (17%) off on average for molecules in water, and order 49 of 53 clearly different pairs rightly, but its differences are about as far off as the measured ones are large. Against films' etch rates it's 27 kJ/mol (30%) off for Si, Ge and their compounds, and 44 (54%) too low for metals' oxides. It orders only 24 of 35 clear pairs of films rightly, and wrongly makes nitride faster than silica in dilute HF, and Ge slower than Si in H₂O₂.", "The continuum alone hydrates a small ion too weakly, so with few waters the separate reactants lie too high, by tens of kJ/mol where there are none, and the levels above them are too low. The barrier can still be much higher, with so little water to carry a proton or hydrate the group that leaves.", "Water's own path also runs in such a bath, so a barrier above water's doesn't mean that this etchant slows the step."], "members": [{"member": "SiH(SiH₃)₂–H", "note": "Associative.", "ωB97M-V": 41.1, "PBE0-D3(BJ)": 41.3, "r²SCAN-D4": 38.9, "LC-ωPBE-D3(BJ)": 48.4, "CCSD(T)": 50.6, "ωB97M-V in C-PCM": 38.5}, {"member": "GeH(GeH₃)₂–H", "note": "Direct.", "ωB97M-V": 99.8, "PBE0-D3(BJ)": 101.2, "r²SCAN-D4": 98.1, "LC-ωPBE-D3(BJ)": 104.7, "ωB97M-V in C-PCM": 87.6}], "agreement": {"margin": 4.0, "all methods": {"on_each_member's_sign": {"agree": 2, "disagree": 0}, "on_each_pair's_order": {"agree": 1, "disagree": 0}}, "PBE0-D3(BJ) against ωB97M-V": {"on_each_member's_sign": {"agree": 2, "disagree": 0}, "on_each_pair's_order": {"agree": 1, "disagree": 0}, "mean_difference": 0.8, "mean_absolute_difference_as_percent_of_the_mean_size": 1.1, "mean_absolute_difference_in_changes_between_members_as_percent_of_their_mean_size": 2.0}, "r²SCAN-D4 against ωB97M-V": {"on_each_member's_sign": {"agree": 2, "disagree": 0}, "on_each_pair's_order": {"agree": 1, "disagree": 0}, "mean_difference": -1.95, "mean_absolute_difference_as_percent_of_the_mean_size": 2.8, "mean_absolute_difference_in_changes_between_members_as_percent_of_their_mean_size": 0.9}, "LC-ωPBE-D3(BJ) against ωB97M-V": {"on_each_member's_sign": {"agree": 2, "disagree": 0}, "on_each_pair's_order": {"agree": 1, "disagree": 0}, "mean_difference": 6.1, "mean_absolute_difference_as_percent_of_the_mean_size": 8.7, "mean_absolute_difference_in_changes_between_members_as_percent_of_their_mean_size": 4.1}, "ωB97M-V in C-PCM against ωB97M-V": {"on_each_member's_sign": {"agree": 2, "disagree": 0}, "on_each_pair's_order": {"agree": 1, "disagree": 0}, "mean_difference": -7.4, "mean_absolute_difference_as_percent_of_the_mean_size": 10.5, "mean_absolute_difference_in_changes_between_members_as_percent_of_their_mean_size": 16.4}}}, {"quantity": "the path's highest free energy above the separate reactants at 25 °C, in kJ/mol", "methods_and_checks": ["Each cluster is a free molecule, whose name gives the bond that breaks after a dash, or as atoms 1 and 2 of its SMILES, and one step's rate isn't a film's etch rate. The functionals' values are def2-TZVPD single points by PySCF 2.15.1, in SMD water unless another continuum is named, on B3LYP-D4's structures, which a learned potential proposed, and with B3LYP-D4's vibrations. Any CCSD(T) is Psi4 1.11's DLPNO, with MP2's correction to the basis limit and ωB97M-V's solvation. The separate reactants are the cluster alone, and the etchant with its waters, each at 1 mol/L but for water, which is pure. Every method's barrier is along the path whose top is the lowest found by ωB97M-V, though it may start from a minimum beside that path, and every method's highest free energy is on that same path, which needn't be the lowest by the other methods. These calculations missed their check against measurements. ωB97M-V's barriers are 13 kJ/mol (17%) off on average for molecules in water, and order 49 of 53 clearly different pairs rightly, but its differences are about as far off as the measured ones are large. Against films' etch rates it's 27 kJ/mol (30%) off for Si, Ge and their compounds, and 44 (54%) too low for metals' oxides. It orders only 24 of 35 clear pairs of films rightly, and wrongly makes nitride faster than silica in dilute HF, and Ge slower than Si in H₂O₂.", "The continuum alone hydrates a small ion too weakly, so with few waters the separate reactants lie too high, by tens of kJ/mol where there are none, and the levels above them are too low. The barrier can still be much higher, with so little water to carry a proton or hydrate the group that leaves.", "Water's own path also runs in such a bath, so a barrier above water's doesn't mean that this etchant slows the step."], "members": [{"member": "SiH(SiH₃)₂–H", "ωB97M-V": 41.1, "PBE0-D3(BJ)": 41.3, "r²SCAN-D4": 38.9, "LC-ωPBE-D3(BJ)": 48.4, "CCSD(T)": 50.6, "ωB97M-V in C-PCM": 30.7}, {"member": "GeH(GeH₃)₂–H", "ωB97M-V": 99.8, "PBE0-D3(BJ)": 101.2, "r²SCAN-D4": 98.1, "LC-ωPBE-D3(BJ)": 104.7, "ωB97M-V in C-PCM": 87.6}], "agreement": {"margin": 4.0, "all methods": {"on_each_member's_sign": {"agree": 2, "disagree": 0}, "on_each_pair's_order": {"agree": 1, "disagree": 0}}, "PBE0-D3(BJ) against ωB97M-V": {"on_each_member's_sign": {"agree": 2, "disagree": 0}, "on_each_pair's_order": {"agree": 1, "disagree": 0}, "mean_difference": 0.8, "mean_absolute_difference_as_percent_of_the_mean_size": 1.1, "mean_absolute_difference_in_changes_between_members_as_percent_of_their_mean_size": 2.0}, "r²SCAN-D4 against ωB97M-V": {"on_each_member's_sign": {"agree": 2, "disagree": 0}, "on_each_pair's_order": {"agree": 1, "disagree": 0}, "mean_difference": -1.95, "mean_absolute_difference_as_percent_of_the_mean_size": 2.8, "mean_absolute_difference_in_changes_between_members_as_percent_of_their_mean_size": 0.9}, "LC-ωPBE-D3(BJ) against ωB97M-V": {"on_each_member's_sign": {"agree": 2, "disagree": 0}, "on_each_pair's_order": {"agree": 1, "disagree": 0}, "mean_difference": 6.1, "mean_absolute_difference_as_percent_of_the_mean_size": 8.7, "mean_absolute_difference_in_changes_between_members_as_percent_of_their_mean_size": 4.1}, "ωB97M-V in C-PCM against ωB97M-V": {"on_each_member's_sign": {"agree": 2, "disagree": 0}, "on_each_pair's_order": {"agree": 1, "disagree": 0}, "mean_difference": -11.3, "mean_absolute_difference_as_percent_of_the_mean_size": 16.0, "mean_absolute_difference_in_changes_between_members_as_percent_of_their_mean_size": 3.1}}}]}